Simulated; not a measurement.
{"series": "Core-level shifts of the host's atoms around a guest on a site of Al next to Zr on a site of Al in wurtzite AlN", "what_changes": "the guest and the charge, and with them at times the shape or the kind of site", "about": "These values are gathered from the members' own records, and the series may have further members that aren't given here. A pair of members is compared in the methods that have both. The methods disagree on it if two put it in opposite orders, each by more than any stated margin, and it's otherwise too close to tell if one is within that margin. Signs are counted likewise. A percentage is null where the mean size is within the margin. Agreement between methods doesn't show that they're right.", "quantities": [{"quantity": "the N 1s shift of any N that is bonded to H, or else of the defect's own N, or else of the one whose bonds it changes most, or if our count of bonds finds none, of the one within 5.5 Å that has the largest initial-state shift, against its own site in the perfect crystal (or, if it's on none, the mean of the sites), in eV", "methods_and_checks": ["Each is a ΔSCF shift in VASP, with a whole core hole, on r²SCAN's structure in a cell of 160 sites, and is positive for a higher binding energy. A small v is a vacancy. This method missed its lab check: r²SCAN's shifts of hosts' atoms were a mean 56% off those measured for the same bonds at surfaces, at interfaces and in films, mostly too large at charged defects and too small at neutral ones, and its shifts of guests were 89% off. That of Si–H in silicon had the wrong sign, and no metal's line was checked."], "members": [{"member": "B_Al–Zr_Al(+1)", "note": "The N is on or near a site of its own, 1.7 Å from the nearest part of the defect, and has 1 B at 1.68 Å, 2 Al at 1.94 to 1.95 Å and 1 Zr at 2.07 Å.", "r²SCAN": 0.64, "HSE06": 0.68, "PBEsol": 0.67}, {"member": "Be_Al–Zr_Al(0)", "note": "The N is on or near a site of its own, 1.8 Å from the nearest part of the defect, and has 1 Be at 1.84 Å, 2 Al at 1.87 Å and 1 Zr at 2.01 Å. Another N's initial-state shift in r²SCAN is the other way, +0.40 eV against this one's -0.13.", "r²SCAN": -0.41, "HSE06": -0.39, "PBEsol": -0.36}, {"member": "Ca_Al–Zr_Al(0)", "note": "The N is on or near a site of its own, 2.0 Å from the nearest part of the defect, and has 2 Al at 1.85 Å, 1 Zr at 2.00 Å and 1 Ca at 2.23 Å. Another N's initial-state shift in r²SCAN is the other way, +0.72 eV against this one's -0.21.", "r²SCAN": -0.53, "HSE06": -0.52, "PBEsol": -0.47}, {"member": "Ga_Al–Zr_Al(+1)", "note": "The N is on or near a site of its own, 2.0 Å from the nearest part of the defect, and has 2 Al at 1.90 Å, 1 Ga at 1.97 Å and 1 Zr at 2.06 Å.", "r²SCAN": 0.67, "HSE06": 0.7, "PBEsol": 0.69}, {"member": "Ge_Al–Zr_Al(0)", "note": "The N is on or near a site of its own, 2.0 Å from the nearest part of the defect, and has 3 Al at 1.80 to 2.00 Å and 1 Zr at 2.01 Å.", "r²SCAN": -1.47, "HSE06": -1.47, "PBEsol": -1.35}, {"member": "Mg_Al–Zr_Al(0)", "note": "The N is on or near a site of its own, 2.0 Å from the nearest part of the defect, and has 2 Al at 1.86 Å, 1 Zr at 1.99 Å and 1 Mg at 2.07 Å. Another N's initial-state shift in r²SCAN is the other way, +0.42 eV against this one's -0.12.", "r²SCAN": -0.4, "HSE06": -0.4, "PBEsol": -0.37}, {"member": "Sc_Al–Zr_Al(+1)", "note": "The N is on or near a site of its own, 2.0 Å from the nearest part of the defect, and has 2 Al at 1.88 to 1.89 Å, 1 Zr at 2.03 Å and 1 Sc at 2.10 Å.", "r²SCAN": 0.38, "HSE06": 0.41, "PBEsol": 0.4}, {"member": "Ti_Al–Zr_Al(-2)", "note": "The N is on or near a site of its own, 2.1 Å from the nearest part of the defect, and has 2 Al at 1.78 Å, 1 Zr at 2.09 Å and 1 Ti at 2.10 Å. With the hole the far atoms feel only part of the charge that they do of a hole in the perfect crystal (70% in PBEsol). So some charge may have fallen towards that hole, or another final state may lie close by, and this shift is less sure.", "r²SCAN": -2.34, "HSE06": -2.32, "PBEsol": -2.15}, {"member": "Y_Al–Zr_Al(+1)", "note": "The N is on or near a site of its own, 2.0 Å from the nearest part of the defect, and has 2 Al at 1.87 to 1.88 Å, 1 Zr at 2.03 Å and 1 Y at 2.19 Å.", "r²SCAN": 0.24, "HSE06": 0.27, "PBEsol": 0.27}, {"member": "Zn_Al–Zr_Al(0)", "note": "The N is on or near a site of its own, 2.0 Å from the nearest part of the defect, and has 2 Al at 1.86 Å, 1 Zr at 2.01 Å and 1 Zn at 2.06 Å.", "r²SCAN": -0.27, "HSE06": -0.26, "PBEsol": -0.22}, {"member": "Zr_Al–Zr_Al(-2)", "note": "The N is on or near a site of its own, 2.1 Å from the nearest part of the defect, and has 2 Al at 1.78 Å and 2 Zr at 2.10 to 2.26 Å.", "r²SCAN": -2.37, "HSE06": -2.35, "PBEsol": -2.16}], "agreement": {"margin": 0.1, "all methods": {"on_each_member's_sign": {"agree": 11, "disagree": 0}, "on_each_pair's_order": {"agree": 51, "disagree": 0, "too_close_to_tell": 4}}, "HSE06 against r²SCAN": {"on_each_member's_sign": {"agree": 11, "disagree": 0}, "on_each_pair's_order": {"agree": 52, "disagree": 0, "too_close_to_tell": 3}, "mean_difference": 0.0191, "mean_absolute_difference_as_percent_of_the_mean_size": 2.2, "mean_absolute_difference_in_changes_between_members_as_percent_of_their_mean_size": 1.2}, "PBEsol against r²SCAN": {"on_each_member's_sign": {"agree": 11, "disagree": 0}, "on_each_pair's_order": {"agree": 51, "disagree": 0, "too_close_to_tell": 4}, "mean_difference": 0.0736, "mean_absolute_difference_as_percent_of_the_mean_size": 8.3, "mean_absolute_difference_in_changes_between_members_as_percent_of_their_mean_size": 5.8}}}]}